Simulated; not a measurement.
{"material": "Cmcm Gd₃NbO₇(100) on Fm-3m Cs₂TeCl₆(110)", "family": "junctions of semiconductors and insulators", "design": {"substrate": "Cs2TeCl6", "film": "Gd3NbO7", "fit": 1}, "method": "One abrupt interface between two stoichiometric slabs in vacuum, at 0 K, with the film strained to the substrate. Each crystal was relaxed beforehand in r²SCAN+rVV10 in VASP. The learned potential PET-MAD ranked its faces and endings, and with D3 chose the arrangement, and but for a ferromagnet set the film's thinning and inner displacements and each slab's far face, which DFT holds as they are. r²SCAN+rVV10 in our DFT code (PAW, 480 eV, dipole correction) relaxed up to 6 Å on each side of the interface, and the same atoms of each slab alone, for up to three pairs of endings. The values are those of the pair with the highest work of separation less what its two cuts cost in the potential. Band edges are those of the unstrained bulk crystals in HSE06, plus any spin–orbit shift from r²SCAN in VASP, lined up by the atoms' potentials in each slab's middle, and followed to the interface along any field there.", "check_against_measurements": {"summary": "The valence offsets were compared with published measurements on 103 pairs, whatever face was measured, and the conduction offsets on 40, many of them derived from measured gaps. They were 0.91 and 0.93 eV off (root mean square). Half of the valence offsets were within 0.38 eV, but 19 missed by over 1 eV, and the worst by 3.9 eV. Sorted afterwards, those with a face that is said to be made neutral by a partly filled plane, or with a warning of a field, did no better than predicting no change, and those with a gap of over 6 eV were about 1.2 eV off. The work and the dipole are unchecked. About a fifth of the library was added after this comparison: most of its magnets, ordered alloys and semimetals, every crystal of over 24 atoms, and those with Pr, Nd or a noble gas.", "properties": {"valence offset": {"bar": "missed, with a mean error in a change of 0.92 eV, against a bar of 0.35 and 1.76 for predicting no change", "least_change_taken_as_resolved": "0.95 eV"}, "conduction offset": {"bar": "missed, with a mean error in a change of 0.70 eV, against a bar of 0.35 and 1.42 for predicting no change", "least_change_taken_as_resolved": "0.95 eV"}}}, "warnings": ["The 4f electrons of Gd are held in the core, as for a trivalent atom.", "Nothing tests whether the two crystals would react, or whether this interface could be grown. Other faces, endings or oxygen contents can give very different values."], "caution": "Some of these results are doubtful; see the notes after them.", "substrate": {"formula": "Cs2TeCl6", "space_group": "Fm-3m", "lattice_lengths_A": [10.383, 10.383, 10.383], "face": "(110)", "cells_in_the_ending": 1, "outer_planes_before_relaxing": "Cl₂, Cs₂TeCl₂ at 1.8 Å", "hse06_gap_eV": 3.19, "spin_orbit_coupling_included": true, "bare_ionisation_energy_eV": 6.93, "bare_electron_affinity_eV": 3.74}, "film": {"formula": "Gd3NbO7", "space_group": "Cmcm", "lattice_lengths_A": [7.429, 10.543, 7.512], "face": "(100)", "cells_in_the_ending": 1, "outer_planes_before_relaxing": "O, Gd₂O₃ at 0.7 Å, Gd₂Nb₂O₆ at 2.3 Å", "hse06_gap_eV": 4.26, "spin_orbit_coupling_included": true, "bare_ionisation_energy_eV": 5.58, "bare_electron_affinity_eV": 1.33}, "fit": "1 cell of Gd₃NbO₇(100) on 1 of Cs₂TeCl₆(110), with [001] along [1-10], in 76.2 Å² and 155 atoms; the film is strained by −1.5% and −2.3% in the plane and +1.9% along its normal", "values": {"valence_offset_eV": -0.44, "conduction_offset_eV": 0.63, "work_of_separation_J_per_m2": 1.18, "shortest_distance_across_A": 1.82, "interface_dipole_eV": -1.79, "alignment": "straddling (type I), with the lower conduction edge in Cs₂TeCl₆ and the higher valence edge in Cs₂TeCl₆"}, "standard_errors": {}, "definitions": {"valence_offset_eV": "The film's valence edge less the substrate's.", "conduction_offset_eV": "The film's conduction edge less the substrate's.", "work_of_separation_J_per_m2": "The energy to part the interface into two relaxed slabs, with the film still strained.", "shortest_distance_across_A": "The shortest distance between an atom of the substrate and one of the film.", "interface_dipole_eV": "How far joining raises the film's levels against the substrate's, from where a common vacuum level puts them."}, "search": ["the learned potential PET-MAD, with D3's dispersion, relaxed 30 placings of 3 pairs of endings, and has a work of separation of 1.21 J/m² for this one", "Cs₂TeCl₆ ends, before relaxing and in one cell of its face, in Cl₂, Cs₂TeCl₂ at 1.8 Å", "Gd₃NbO₇ ends, before relaxing and in one cell of its face, in O, Gd₂O₃ at 0.7 Å, Gd₂Nb₂O₆ at 2.3 Å", "the potential has no spin, and was given Y in place of Gd"], "other_endings": ["in the same DFT with Gd₃NbO₇ ending in Gd₂, O₄ at 0.5 Å, Gd₂Nb₂O₆ at 2.0 Å, which ranks 0.14 J/m² behind: valence offset +1.06 eV, conduction offset +2.13 eV, dipole −1.58 eV and work of separation 0.98 J/m²", "in the same DFT with Gd₃NbO₇ ending in Gd₂O₄, Gd₂Nb₂O₆ at 1.7 Å, which ranks 0.60 J/m² behind: valence offset +1.77 eV, conduction offset +2.84 eV, dipole −0.76 eV and work of separation 0.57 J/m²"], "bonding": "shortest distance across 1.82 Å (O–Te, the film's atom first); contacts within 1.17 times their covalent radii and 0.7 Å of both atoms' shortest: O–Te 1.3 per nm² at 1.82 Å, Gd–Cl 9.2 per nm² at 2.66–3.03 Å, O–Cs 5.2 per nm² at 3.02–3.34 Å", "structure": {"cell_A": [[7.342, 0.0, 0.0], [0.0, 10.383, 0.0], [0.0, 0.0, 51.84]], "symbols": "Cl Cl Cs Cs Te Cl Cl Cl Cl Cl Cl Cs Cs Te Cl Cl Cl Cl Cl Cl Cs Cs Te Cl Cl Cl Cl Cl Cl Cs Cs Te Cl Cl Cl Cl Cl Cl Cs Cs Te Cl Cl Cl Cl O Gd Gd O O O Gd Gd Nb Nb O O O O O O O O O O Gd Gd Gd Gd O O O O Gd Gd Nb Nb O O O O O O O O O O Gd Gd Gd Gd O O O O Gd Gd Nb Nb O O O O O O O O O O Gd Gd Gd Gd O O O O Gd Gd Nb Nb O O O O O O O O O O Gd Gd Gd Gd O O O O Gd Gd Nb Nb O O O O O O O O O Gd Gd O", "substrate_atoms": 45, "positions_from_the_learned_potential_A": [[5.49, 0.0, 6.74], [1.86, 10.38, 6.74], [3.67, 2.47, 8.61], [3.68, 7.91, 8.6], [0.0, 10.38, 8.44], [7.34, 7.82, 8.5], [7.34, 2.56, 8.51], [1.79, 10.38, 10.33], [5.55, 10.38, 10.33], [1.88, 5.19, 10.35], [5.46, 5.19, 10.35], [0.0, 7.79, 12.19], [0.0, 2.6, 12.19], [3.67, 5.19, 12.19], [3.67, 2.64, 12.19], [3.67, 7.74, 12.19], [5.47, 5.19, 13.99], [1.87, 5.19, 13.99], [5.54, 10.38, 14.06], [1.8, 10.38, 14.06], [3.67, 2.6, 15.86], [3.67, 7.79, 15.86], [0.0, 0.0, 15.86], [0.0, 7.83, 15.86], [0.0, 2.55, 15.86], [1.8, 0.0, 17.67], [5.54, 0.0, 17.67], [1.87, 5.19, 17.73], [5.47, 5.19, 17.73], [7.31, 7.78, 19.46], [7.3, 2.58, 19.61], [3.68, 5.23, 19.53], [3.68, 2.65, 19.6], [3.64, 7.76, 19.48], [5.5, 5.28, 21.31], [1.77, 5.16, 21.24], [5.51, 10.01, 21.84], [1.58, 9.52, 22.24], [3.59, 3.62, 24.02], [0.74, 6.36, 24.12], [7.13, 0.01, 23.61], [3.98, 7.16, 24.4], [7.09, 3.21, 23.61], [1.65, 0.9, 25.51], [5.2, 0.84, 25.52], [1.56, 0.74, 45.1], [0.7, 2.52, 44.8], [3.44, 7.23, 44.69], [2.25, 3.83, 44.09], [1.47, 6.52, 44.45], [5.22, 5.98, 44.7], [5.32, 0.08, 42.67], [1.65, 10.32, 43.1], [5.39, 5.34, 42.93], [1.58, 5.24, 43.05], [3.56, 8.81, 43.34], [7.03, 1.6, 43.2], [3.48, 5.98, 42.87], [7.1, 4.44, 43.25], [3.44, 1.15, 42.71], [7.09, 9.18, 42.85], [1.4, 6.55, 41.51], [5.63, 6.57, 41.58], [1.7, 4.01, 41.4], [4.99, 3.92, 41.72], [3.42, 7.65, 41.28], [7.1, 2.86, 41.34], [7.23, 8.09, 41.02], [3.31, 2.49, 41.07], [1.94, 9.17, 40.75], [4.99, 9.16, 40.76], [1.25, 1.34, 40.72], [5.57, 1.35, 40.73], [5.27, 5.26, 39.28], [1.6, 5.26, 39.28], [5.27, 0.07, 39.28], [1.6, 0.07, 39.28], [3.43, 3.81, 39.28], [7.11, 6.71, 39.28], [3.44, 0.81, 39.29], [7.11, 9.72, 39.28], [3.44, 6.62, 39.28], [7.11, 3.91, 39.28], [1.36, 1.37, 37.82], [5.52, 1.37, 37.82], [1.85, 9.15, 37.82], [5.02, 9.15, 37.82], [3.44, 2.49, 37.52], [7.11, 8.04, 37.53], [7.11, 2.84, 37.25], [3.43, 7.68, 37.25], [1.85, 3.96, 36.96], [5.03, 3.96, 36.96], [1.35, 6.56, 36.97], [5.52, 6.56, 36.97], [5.27, 0.07, 35.5], [1.6, 0.07, 35.5], [5.27, 5.26, 35.5], [1.6, 5.26, 35.5], [3.43, 9.0, 35.5], [7.11, 1.52, 35.5], [3.44, 6.0, 35.5], [7.11, 4.53, 35.5], [3.44, 1.42, 35.5], [7.11, 9.1, 35.5], [1.36, 6.56, 34.03], [5.52, 6.56, 34.03], [1.85, 3.96, 34.03], [5.02, 3.96, 34.03], [3.44, 7.68, 33.74], [7.11, 2.84, 33.74], [7.11, 8.04, 33.47], [3.43, 2.49, 33.47], [1.85, 9.15, 33.18], [5.03, 9.15, 33.18], [1.35, 1.37, 33.18], [5.52, 1.37, 33.18], [5.25, 5.39, 31.55], [1.63, 5.28, 31.99], [5.3, 0.06, 31.76], [1.64, 0.06, 31.72], [3.44, 3.92, 31.84], [7.24, 6.77, 31.65], [3.44, 0.83, 31.73], [7.11, 9.71, 31.68], [3.35, 6.72, 31.67], [7.11, 3.99, 31.82], [1.28, 1.43, 30.35], [5.55, 1.45, 30.34], [1.85, 9.25, 30.12], [4.92, 9.27, 30.25], [3.43, 2.6, 30.08], [7.01, 8.05, 29.82], [7.1, 2.96, 29.85], [3.44, 7.73, 29.45], [1.89, 4.2, 29.62], [5.06, 4.05, 29.6], [1.26, 6.92, 28.71], [5.39, 6.6, 29.58], [5.21, 0.36, 28.36], [1.51, 0.2, 28.21], [5.29, 5.19, 27.91], [1.65, 5.22, 28.05], [3.86, 9.01, 27.68], [7.16, 1.67, 27.97], [3.48, 5.89, 27.89], [7.16, 4.42, 28.18], [3.29, 1.39, 28.32], [6.85, 9.28, 27.94], [6.17, 6.49, 26.91], [1.56, 4.46, 26.33], [5.15, 3.87, 26.61], [5.39, 8.35, 26.26], [7.16, 3.03, 26.31], [6.89, 8.86, 24.57]], "relaxed_positions_A": [[5.49, 0.0, 6.74], [1.86, 10.38, 6.74], [3.67, 2.47, 8.61], [3.68, 7.91, 8.6], [0.0, 10.38, 8.44], [7.34, 7.82, 8.5], [7.34, 2.56, 8.51], [1.79, 10.38, 10.33], [5.55, 10.38, 10.33], [1.88, 5.19, 10.35], [5.46, 5.19, 10.35], [0.0, 7.79, 12.19], [0.0, 2.6, 12.19], [3.67, 5.19, 12.19], [3.67, 2.64, 12.19], [3.67, 7.74, 12.19], [5.47, 5.19, 13.99], [1.87, 5.19, 13.99], [5.54, 10.38, 14.06], [1.8, 10.38, 14.06], [3.67, 2.6, 15.86], [3.67, 7.79, 15.86], [0.0, 0.0, 15.86], [0.0, 7.83, 15.86], [0.0, 2.55, 15.86], [1.8, 0.0, 17.67], [5.54, 0.0, 17.67], [1.87, 5.19, 17.73], [5.47, 5.19, 17.73], [7.3, 7.77, 19.46], [7.3, 2.59, 19.63], [3.68, 5.23, 19.53], [3.68, 2.65, 19.58], [3.63, 7.76, 19.46], [5.5, 5.29, 21.3], [1.78, 5.17, 21.23], [5.46, 10.0, 21.8], [1.56, 9.53, 22.2], [3.59, 3.64, 24.04], [0.7, 6.38, 24.1], [7.1, 0.01, 23.56], [3.94, 7.11, 24.36], [7.11, 3.2, 23.53], [1.66, 0.87, 25.43], [5.2, 0.87, 25.49], [1.57, 0.74, 45.17], [0.72, 2.51, 44.87], [3.46, 7.23, 44.76], [2.26, 3.83, 44.16], [1.48, 6.52, 44.52], [5.23, 5.98, 44.77], [5.33, 0.07, 42.73], [1.66, 10.32, 43.17], [5.4, 5.34, 43.0], [1.59, 5.24, 43.11], [3.57, 8.8, 43.41], [7.04, 1.6, 43.27], [3.49, 5.98, 42.93], [7.11, 4.44, 43.32], [3.45, 1.15, 42.78], [7.1, 9.18, 42.92], [1.41, 6.55, 41.58], [5.64, 6.57, 41.65], [1.71, 4.01, 41.47], [5.0, 3.92, 41.79], [3.43, 7.65, 41.34], [7.12, 2.86, 41.41], [7.24, 8.09, 41.09], [3.32, 2.49, 41.13], [1.95, 9.17, 40.82], [5.0, 9.16, 40.82], [1.26, 1.34, 40.78], [5.59, 1.35, 40.8], [5.28, 5.26, 39.35], [1.61, 5.26, 39.35], [5.28, 0.07, 39.35], [1.61, 0.07, 39.35], [3.45, 3.81, 39.35], [7.12, 6.71, 39.35], [3.45, 0.81, 39.35], [7.12, 9.71, 39.35], [3.45, 6.61, 39.35], [7.12, 3.91, 39.35], [1.37, 1.37, 37.88], [5.53, 1.37, 37.88], [1.86, 9.15, 37.89], [5.03, 9.15, 37.89], [3.45, 2.49, 37.59], [7.12, 8.03, 37.6], [7.12, 2.84, 37.32], [3.45, 7.68, 37.32], [1.86, 3.96, 37.03], [5.04, 3.96, 37.03], [1.36, 6.56, 37.03], [5.53, 6.56, 37.03], [5.28, 0.07, 35.56], [1.61, 0.07, 35.57], [5.28, 5.26, 35.56], [1.61, 5.26, 35.57], [3.45, 9.0, 35.57], [7.12, 1.52, 35.57], [3.45, 6.0, 35.57], [7.12, 4.52, 35.56], [3.45, 1.42, 35.56], [7.12, 9.1, 35.57], [1.37, 6.56, 34.1], [5.53, 6.56, 34.1], [1.86, 3.96, 34.1], [5.03, 3.96, 34.1], [3.45, 7.68, 33.81], [7.12, 2.84, 33.81], [7.12, 8.03, 33.54], [3.45, 2.49, 33.54], [1.86, 9.15, 33.24], [5.04, 9.15, 33.25], [1.36, 1.37, 33.25], [5.53, 1.37, 33.25], [5.27, 5.39, 31.57], [1.64, 5.28, 32.03], [5.28, 0.06, 31.81], [1.61, 0.06, 31.77], [3.47, 3.94, 31.88], [7.24, 6.77, 31.68], [3.44, 0.81, 31.78], [7.11, 9.72, 31.74], [3.37, 6.75, 31.67], [7.12, 3.98, 31.85], [1.32, 1.42, 30.4], [5.56, 1.45, 30.39], [1.85, 9.25, 30.17], [4.95, 9.28, 30.27], [3.43, 2.59, 30.11], [7.02, 8.08, 29.86], [7.14, 2.97, 29.85], [3.44, 7.7, 29.49], [1.9, 4.24, 29.64], [5.08, 4.04, 29.59], [1.26, 6.94, 28.69], [5.42, 6.58, 29.56], [5.24, 0.39, 28.36], [1.59, 0.12, 28.15], [5.3, 5.18, 27.91], [1.65, 5.24, 28.03], [3.78, 9.06, 27.68], [7.2, 1.64, 27.96], [3.49, 5.87, 27.9], [7.18, 4.42, 28.16], [3.29, 1.44, 28.27], [6.83, 9.25, 27.89], [6.16, 6.47, 26.86], [1.59, 4.48, 26.32], [5.14, 3.85, 26.62], [5.36, 8.35, 26.24], [7.18, 3.02, 26.27], [6.83, 8.86, 24.51]], "largest_force_eV_per_A": 0.041}, "notes_on_the_results": {"known_limit": "An outer plane is only partly filled on Gd₃NbO₇(100) (which keeps O of a plane of Gd₂O₄) and Cs₂TeCl₆(110) (which keeps Cl₂ of a plane of Cl₄). Such a face's bare levels may be far from a real surface's, and so may the line-up where the crystals hardly bond. The comparison with measurements didn't count these among its partly filled polar planes. The crystals have begun to react or mix, which the values include, where atoms have lost at least half of their shortest bonds to their own crystal and are bonded to the other: 1 Cl of Cs₂TeCl₆ (from Te to Gd). Where our DFT code holds a lanthanide's 4f shell in the core, it uses pslibrary's PAW files with an added f projector. That projector was set by agreement with VASP, so a repeat in VASP isn't wholly independent. Where a line on other endings gives only their values, their warnings weren't printed. Such an ending may have a field, charge in its bands, next to no gap or rearranged atoms, as about half of those in a test of junctions did. Our DFT code often warns that a k-mesh, which is shifted off Γ, lacks the crystal's symmetry. For 107 bulk crystals with that warning, the HSE06 gaps were within 0.1 eV of VASP's. Its effect on the slabs is untested.", "warnings": ["The interface has rearranged, moving an atom of Cl in Cs₂TeCl₆ by 3.7 Å and an atom of O in Gd₃NbO₇ by 2.2 Å. The work includes that, and another search could end elsewhere."]}, "run_times": ["structure search with the learned potential PET-MAD and D3 (155 atoms): 546 s on 16 vCPUs (AMD EPYC).", "r²SCAN+rVV10 potentials and edges of a bulk crystal in our DFT code (9 atoms): 7 s on 16 vCPUs (AMD EPYC).", "HSE06 band edges of a bulk crystal in our DFT code (9 atoms): 10 s on 16 vCPUs (AMD EPYC).", "r²SCAN+rVV10 potentials and edges of a bulk crystal in our DFT code (22 atoms): 8 s on 16 vCPUs (AMD EPYC).", "HSE06 band edges of a bulk crystal in our DFT code (22 atoms): 48 s on 60 vCPUs (AMD EPYC).", "r²SCAN+rVV10 relaxation of a slab in our DFT code, 6 runs (110 to 155 atoms): 493 to 2,342 s each on 16 vCPUs (AMD EPYC, Intel Xeon).", "r²SCAN+rVV10 single point of a slab in our DFT code, 6 runs (110 to 155 atoms): 182 to 1,179 s each on 16 vCPUs (AMD EPYC, Intel Xeon).", "r²SCAN+rVV10 relaxation of a slab in our DFT code (45 atoms): 37 s on 16 vCPUs (Intel Xeon).", "r²SCAN+rVV10 single point of a slab in our DFT code (45 atoms): 23 s on 16 vCPUs (AMD EPYC)."]}